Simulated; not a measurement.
{"formula": "AuInCr4S8", "space_group": "F-43m", "property": "phonon spectrum", "method": {"name": "harmonic phonons by finite displacements in r²SCAN", "program": "The DFT code for the forces and phonopy 4.13 for the interpolation, with our own scripts for the force constants and sums", "known_error": "In our tests of r²SCAN on magnetic insulators, mostly with a U, the highest optical frequency at Γ, without any longitudinal shift, was typically 1% from the measured one and at worst 35% (17 crystals), and the entropy, which lacks the spins' part, up to 22% too low (4)."}, "notes": ["The force constants are from frozen waves at 3 distinct wavevectors, on a superlattice that is at least 14 Å across.", "The sums over the modes are given whether or not the crystal survives to each temperature, and leave out anharmonicity, thermal expansion and the spins' part.", "An instability between the calculated wavevectors could be missed, as could a weak one to a uniform strain.", "The Debye temperature is that of a Debye spectrum with the same mean frequency, and can lie far from the usual one, which rests on the sound waves.", "The dispersion's lines are in the reciprocal axes of the conventional cell, and run from Γ up to the wave that doubles the primitive cell. A point with * is interpolated, which is least sure for the lowest branches, and can make a real mode imaginary. Without the LO–TO splitting, its longitudinal modes may be too low at ζ = 0, and any interpolated point is less sure.", "The values leave out spin–orbit coupling.", "The remaining notes are on the crystal's structure and ground state.", "r²SCAN can choose the wrong magnetic order, or give one to a crystal that really has none."], "caution": "Some of these results are doubtful; see the notes after them.", "values": {"has_imaginary_modes": false, "highest_frequency_cm-1": 390, "optical_frequencies_at_gamma_cm-1": [58, 58, 58, 110, 110, 110, 133, 133, 133, 205, 205, 230, 230, 230, 230, 230, 230, 248, 248, 278, 278, 278, 302, 302, 302, 302, 302, 304, 323, 323, 323, 346, 346, 346, 365, 365, 365, 382, 390], "frequencies_at_zone_boundary_cm-1": {"L": [43, 43, 53, 72, 72, 100, 100, 113, 124, 159, 159, 166, 178, 178, 182, 220, 220, 241, 248, 248, 257, 257, 260, 281, 281, 294, 296, 296, 303, 303, 318, 324, 324, 334, 346, 346, 350, 354, 354, 373, 384, 390], "X": [44, 44, 54, 88, 88, 110, 110, 113, 157, 160, 169, 169, 172, 172, 174, 177, 231, 233, 245, 249, 258, 258, 266, 281, 281, 294, 296, 301, 304, 304, 318, 326, 326, 340, 342, 342, 358, 358, 360, 364, 370, 385]}, "dispersion_cm-1": {"(ζ, 0, 0)": {"ζ = 0": [0, 0, 0, 58, 58, 58, 110, 110, 110, 133, 133, 133, 205, 205, 230, 230, 230, 230, 230, 230, 248, 248, 278, 278, 278, 302, 302, 302, 302, 302, 304, 323, 323, 323, 345, 345, 345, 365, 365, 365, 382, 390], "ζ = 1/2*": [39, 39, 51, 70, 70, 93, 110, 110, 114, 141, 141, 144, 192, 196, 206, 206, 233, 239, 247, 247, 249, 253, 260, 281, 281, 298, 298, 302, 302, 302, 312, 324, 324, 329, 344, 344, 353, 363, 363, 365, 379, 388], "ζ = 1": [44, 44, 54, 88, 88, 110, 110, 113, 157, 160, 169, 169, 172, 172, 174, 177, 231, 233, 245, 249, 258, 258, 266, 281, 281, 294, 296, 301, 304, 304, 318, 326, 326, 340, 342, 342, 358, 358, 360, 364, 370, 385]}, "(ζ, ζ, 0)": {"ζ = 0": [0, 0, 0, 58, 58, 58, 110, 110, 110, 133, 133, 133, 205, 205, 230, 230, 230, 230, 230, 230, 248, 248, 278, 278, 278, 302, 302, 302, 302, 302, 304, 323, 323, 323, 345, 345, 345, 365, 365, 365, 382, 390], "ζ = 1/2*": [43, 46, 52, 69, 83, 102, 107, 117, 134, 134, 145, 163, 175, 187, 209, 213, 214, 239, 242, 249, 253, 257, 261, 280, 286, 294, 297, 300, 303, 304, 316, 323, 326, 333, 345, 348, 350, 352, 362, 371, 380, 388], "ζ = 1": [44, 44, 54, 88, 88, 110, 110, 113, 157, 160, 169, 169, 172, 172, 174, 177, 231, 233, 245, 249, 258, 258, 266, 281, 281, 294, 296, 301, 304, 304, 318, 326, 326, 340, 342, 342, 358, 358, 360, 364, 370, 385]}, "(ζ, ζ, ζ)": {"ζ = 0": [0, 0, 0, 58, 58, 58, 110, 110, 110, 133, 133, 133, 205, 205, 230, 230, 230, 230, 230, 230, 248, 248, 278, 278, 278, 302, 302, 302, 302, 302, 304, 323, 323, 323, 345, 345, 345, 365, 365, 365, 382, 390], "ζ = 1/4*": [33, 33, 50, 62, 62, 91, 106, 106, 120, 128, 145, 145, 193, 193, 219, 222, 222, 235, 244, 244, 252, 252, 267, 280, 280, 298, 298, 299, 304, 304, 310, 323, 323, 329, 345, 345, 351, 361, 361, 371, 381, 390], "ζ = 1/2": [43, 43, 53, 72, 72, 100, 100, 113, 124, 159, 159, 166, 178, 178, 182, 220, 220, 241, 248, 248, 257, 257, 260, 281, 281, 294, 296, 296, 303, 303, 318, 324, 324, 334, 346, 346, 350, 354, 354, 373, 384, 390]}}, "density_of_states": {"bin_width_cm-1": 20, "percent_of_modes": [0, 1, 6, 3, 2, 7, 3, 5, 4, 4, 4, 3, 10, 3, 10, 8, 7, 10, 5, 4]}, "mean_frequency_cm-1": 237, "mean_frequency_by_element_cm-1": {"Au": 54, "In": 131, "Cr": 234, "S": 274}, "debye_temperature_of_the_mean_frequency_K": 454, "widest_gap_cm-1": 6, "branch_groups": [{"branches": 25, "range_cm-1": [0, 287], "kinetic_energy_percent": {"S": 48, "Cr": 29, "Au": 12, "In": 11}}, {"branches": 17, "range_cm-1": [293, 390], "kinetic_energy_percent": {"S": 71, "Cr": 28}}], "zero_point_energy_meV_per_atom": 44.0, "vibrational_free_energy_meV_per_atom": {"50 K": 44, "100 K": 41, "200 K": 27, "298 K": 4, "600 K": -107, "1000 K": -314}, "vibrational_entropy_J_per_K_mol_atoms": {"50 K": 2.6, "100 K": 7.7, "200 K": 18.4, "298 K": 26.7, "600 K": 43.0, "1000 K": 55.5}, "isochoric_heat_capacity_J_per_K_mol_atoms": {"50 K": 4.4, "100 K": 11.1, "200 K": 19.2, "298 K": 22.1, "600 K": 24.2, "1000 K": 24.7}, "isochoric_specific_heat_at_298_K_J_per_g_K": 0.398, "mean_on_site_force_constant_N_per_m": {"Au": 47, "In": 158, "Cr": 191, "S": 155}, "rms_displacement_along_one_axis_at_298_K_Å": {"Au": 0.128, "In": 0.085, "Cr": 0.077, "S": 0.082}, "rms_displacement_along_one_axis_at_0_K_Å": {"Au": 0.042, "In": 0.038, "Cr": 0.041, "S": 0.048}}, "structure": {"cell": {"a": 10.216}, "sites": [["Au", "4a", 0, 0, 0], ["In", "4c", 0.25, 0.25, 0.25], ["Cr", "16e", 0.6288, 0.6288, 0.6288], ["S", "16e", 0.3891, 0.3891, 0.3891], ["S", "16e", 0.8614, 0.8614, 0.8614]], "relaxed_in": "r²SCAN", "starting_structure": "a guess, made by putting other elements into another crystal's structure, and relaxing or resizing it with learned potentials"}, "ground_state": {"method": "r²SCAN", "program": "dft", "energy_above_hull_meV_per_atom": 0, "magnetic_order": "ferromagnetic"}, "notes_on_the_results": {"notes": ["No Born charges could be had, so the LO–TO splitting is left out near Γ, and the top of each band of modes may be too low. So may the highest frequency, and any gap between the bands may be too wide or not be real.", "The zone's boundary is listed only where a wave doubles the cell. The softest mode there has 86% of its kinetic energy on Au, and moves the atoms mostly across the wavevector. Au moves furthest.", "The forces are those of its calculated ferromagnetic order at 0 K.", "The remaining notes are on the crystal's structure and ground state.", "The gap depends on the magnetic order: on the k-points of the final runs in r²SCAN, an order with opposed spins at +5.5 meV per Cr has a gap about 0.8 eV wider than the given order's.", "Without a U, the gap in r²SCAN of a compound with moments on an open d shell can be several times too narrow."]}, "run_times": {"this_property": ["r²SCAN single point (14 atoms, 6×6×6 k-mesh, spin-polarised): 41 s on 4 vCPUs (AMD EPYC).", "r²SCAN single point, 24 runs (spin-polarised): from 35 s (14 atoms, 6×6×6 k-mesh) to 1.8 min (28 atoms, 108 k-points) on 16 vCPUs (AMD EPYC), summing to 32 min.", "PBEsol+U single point, 13 runs (14 atoms, spin-polarised): from 8 s (3×3×3 k-mesh, light settings) to 36 s (4×4×4 k-mesh) on 4 vCPUs (AMD EPYC), summing to 4.4 min.", "PBEsol+U search for the lowest filling of the orbitals, 2 runs (14 atoms, 2×2×2 k-mesh, spin-polarised, light settings): 5 s each on 4 vCPUs (AMD EPYC).", "PBEsol+U relaxation (14 atoms, 4×4×4 k-mesh, spin-polarised, 5 steps): 25 s on 4 vCPUs (AMD EPYC).", "PBEsol+U single point with band energies, 3 runs (14 atoms, 6×6×6 k-mesh, spin-polarised): from 18 s (bands at 2 k-points) to 36 s (bands at 32 k-points) on 4 vCPUs (AMD EPYC), summing to 74 s.", "phonopy, phonon spectrum and thermal properties from given force constants (14 atoms): 2 s on 4 vCPUs (AMD EPYC).", "phonopy, phonon density of states from given force constants (14 atoms): 2 s on 4 vCPUs (AMD EPYC).", "phonopy, phonon dispersion from given force constants (14 atoms): 1 s on 4 vCPUs (AMD EPYC).", "Together these used 9.1 vCPU-hours."]}}